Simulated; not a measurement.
{"material": "Pm-3m KMgF₃(110) on P6/mmm Li₃N(10-10)", "family": "junctions of semiconductors and insulators", "design": {"substrate": "Li3N", "film": "KMgF3", "fit": 1}, "method": "One abrupt interface between two stoichiometric slabs in vacuum, at 0 K, with the film strained to the substrate. Indices are on the axes of each space group's standard setting. Each crystal was relaxed beforehand in r²SCAN+rVV10 in VASP. The learned potential PET-MAD ranked its faces and endings, and with D3 chose the arrangement, and but for magnetic metals and some other magnets set the film's thinning and inner displacements and each slab's far face, which DFT holds as they are. r²SCAN+rVV10 in our DFT code (PAW, 480 eV, dipole correction) relaxed up to 6 Å on each side of the interface, and the same atoms of each slab alone, for up to three pairs of endings. The values are those of the pair with the highest work of separation less the cost of its two cuts, which is the potential's less what the bare slabs gain in DFT. Band edges are those of the unstrained bulk crystals in HSE06, plus any spin–orbit shift from r²SCAN in VASP, lined up by the atoms' potentials in each slab's middle, and followed to the interface along any field there.", "check_against_measurements": {"summary": "The valence offsets were compared with published measurements on 103 pairs, whatever face was measured, and the conduction offsets on 40, many of them derived from measured gaps. They were 0.91 and 0.93 eV off (root mean square). Half of the valence offsets were within 0.38 eV, but 19 missed by over 1 eV, and the worst by 3.9 eV. Sorted afterwards, those with a face that is said to be made neutral by a partly filled plane, or with a warning of a field, did no better than predicting no change, and those with a gap of over 6 eV were about 1.2 eV off. The work and the dipole are unchecked. About a fifth of the library was added after this comparison: most of its magnets, ordered alloys and semimetals, every crystal of over 24 atoms, and those with Pr, Nd or a noble gas.", "properties": {"valence offset": {"bar": "missed, with a mean error in a change of 0.92 eV, against a bar of 0.35 and 1.76 for predicting no change", "least_change_taken_as_resolved": "0.95 eV"}, "conduction offset": {"bar": "missed, with a mean error in a change of 0.70 eV, against a bar of 0.35 and 1.42 for predicting no change", "least_change_taken_as_resolved": "0.95 eV"}}}, "warnings": ["Nothing tests how far the two crystals would react in time, or whether this interface could be grown. Other faces, endings or oxygen contents can give very different values."], "caution": "Some of these results are doubtful; see the notes after them.", "substrate": {"formula": "Li3N", "space_group": "P6/mmm", "lattice_lengths_A": [3.611, 3.611, 3.853], "face": "(10-10)", "cells_in_the_ending": 1, "outer_planes_before_relaxing": "Li, LiN at 1.0 Å, Li at 2.1 Å", "on_the_relaxed_bare_face": "each element's outermost atom lies at a depth of 0.0 Å for Li and 1.1 Å for N", "hse06_gap_eV": 2.01, "r2scan_rvv10_gap_without_spin_orbit_coupling_eV": 1.44, "spin_orbit_coupling_included": false, "bare_ionisation_energy_eV": 3.3, "bare_electron_affinity_eV": 1.3}, "film": {"formula": "KMgF3", "space_group": "Pm-3m", "lattice_lengths_A": [3.95, 3.95, 3.95], "face": "(110)", "cells_in_the_ending": 1, "outer_planes_before_relaxing": "F, KMgF at 1.4 Å, F₂ at 2.8 Å (the cut goes through a plane of F₂, and leaves it partly filled, with F)", "on_the_relaxed_bare_face": "each element's outermost atom lies at a depth of 0.0 Å for F, 1.0 Å for K and 1.3 Å for Mg", "note": "The lattice lengths are the unstrained crystal's, and the bare levels the strained film's.", "hse06_gap_eV": 9.8, "r2scan_rvv10_gap_without_spin_orbit_coupling_eV": 8.41, "spin_orbit_coupling_included": false, "bare_ionisation_energy_eV": 10.73, "bare_electron_affinity_eV": 0.94}, "fit": "2 cells of KMgF₃(110) on 3 of Li₃N(10-10), with [001] along [0001], in 41.7 Å² and 166 atoms; the film is strained by −2.5% and −3.0% in the plane and +2.1% along its normal", "values": {"valence_offset_eV": -7.5, "conduction_offset_eV": 0.29, "work_of_separation_J_per_m2": 0.41, "shortest_distance_across_A": 1.89, "interface_dipole_eV": -0.07, "alignment": "straddling (type I), with the lower conduction edge in Li₃N and the higher valence edge in Li₃N"}, "standard_errors": {}, "definitions": {"valence_offset_eV": "The film's valence edge less the substrate's.", "conduction_offset_eV": "The film's conduction edge less the substrate's.", "work_of_separation_J_per_m2": "The energy to part the interface into two relaxed slabs, with the film still strained.", "shortest_distance_across_A": "The shortest distance between an atom of the substrate and one of the film.", "interface_dipole_eV": "How far joining raises the film's levels against the substrate's, from where a common vacuum level puts them."}, "search": ["the learned potential PET-MAD, with D3's dispersion, relaxed 32 placings, and has a work of separation of 0.75 J/m² for this one", "Li₃N ends, before relaxing and in one cell of its face, in Li, LiN at 1.0 Å, Li at 2.1 Å", "KMgF₃ ends, before relaxing and in one cell of its face, in F, KMgF at 1.4 Å, F₂ at 2.8 Å (the cut goes through a plane of F₂, and leaves it partly filled, with F)"], "other_endings": [], "bonding": "shortest distance across 1.89 Å (F–Li, the film's atom first); contacts within 1.17 times their covalent radii and 0.7 Å of both atoms' shortest: F–Li 4.8 per nm² at 1.89–1.92 Å, K–Li 2.4 per nm² at 3.21 Å", "structure": {"cell_A": [[0.0, 3.853, 0.0], [-10.832, 0.0, 0.0], [0.0, 0.0, 60.48]], "symbols": "Li Li N Li Li Li N Li Li Li N Li Li Li N Li Li Li N Li Li Li N Li Li Li N Li Li Li N Li Li Li N Li Li Li N Li Li Li N Li Li Li N Li Li Li N Li Li Li N Li Li Li N Li Li Li N Li Li Li N Li Li Li N Li Li Li N Li Li Li N Li Li Li N Li Li Li N Li Li Li N Li Li Li N Li F K Mg F F F K Mg F F F K Mg F F F K Mg F F F K Mg F F F K Mg F F F K Mg F F F K Mg F F F K Mg F F F K Mg F F F K Mg F F F K Mg F F F K Mg F F F K Mg F F", "substrate_atoms": 96, "positions_from_the_learned_potential_A": [[-7.22, 1.92, 7.79], [-5.41, 3.85, 8.79], [-5.42, 1.92, 8.84], [-3.61, 1.92, 9.88], [-5.42, 1.93, 10.9], [-7.22, 0.0, 11.94], [-7.22, 1.93, 11.94], [-5.42, 1.93, 12.97], [-7.22, 1.93, 14.01], [-5.42, 0.0, 15.05], [-5.42, 1.93, 15.05], [-3.61, 1.93, 16.1], [-5.42, 1.93, 17.14], [-7.22, 0.0, 18.18], [-7.22, 1.93, 18.18], [-5.42, 1.93, 19.22], [-7.22, 1.93, 20.27], [-5.42, 0.0, 21.31], [-5.42, 1.93, 21.31], [-3.61, 1.93, 22.35], [-5.42, 1.93, 23.39], [-7.22, 0.0, 24.44], [-7.22, 1.93, 24.44], [-5.42, 1.93, 25.48], [-7.22, 1.93, 26.52], [-5.41, 0.0, 27.58], [-5.42, 1.93, 27.55], [-3.63, 1.94, 28.62], [-5.41, 1.82, 29.72], [-7.28, 0.04, 30.78], [-7.27, 1.97, 30.69], [-5.52, 1.98, 31.83], [-3.61, 1.92, 7.79], [-1.8, 3.85, 8.79], [-1.81, 1.92, 8.84], [-0.0, 1.92, 9.88], [-1.81, 1.93, 10.9], [-3.61, 0.0, 11.94], [-3.61, 1.93, 11.94], [-1.81, 1.93, 12.97], [-3.61, 1.93, 14.01], [-1.81, 0.0, 15.05], [-1.81, 1.93, 15.05], [-0.0, 1.93, 16.1], [-1.81, 1.93, 17.14], [-3.61, 0.0, 18.18], [-3.61, 1.93, 18.18], [-1.81, 1.93, 19.22], [-3.61, 1.93, 20.27], [-1.81, 0.0, 21.31], [-1.81, 1.93, 21.31], [-0.0, 1.93, 22.35], [-1.81, 1.93, 23.39], [-3.61, 0.0, 24.44], [-3.61, 1.93, 24.44], [-1.81, 1.93, 25.48], [-3.61, 1.93, 26.52], [-1.83, 0.03, 27.54], [-1.82, 1.96, 27.49], [-0.01, 2.04, 28.55], [-1.82, 1.92, 29.56], [-3.67, 3.74, 30.91], [-3.54, 1.8, 30.66], [-1.66, 1.8, 31.6], [-10.83, 1.92, 7.79], [-9.02, 3.85, 8.79], [-9.03, 1.92, 8.84], [-7.22, 1.92, 9.88], [-9.03, 1.93, 10.9], [-10.83, 0.0, 11.94], [-0.0, 1.93, 11.94], [-9.03, 1.93, 12.97], [-10.83, 1.93, 14.01], [-9.03, 0.0, 15.05], [-9.03, 1.93, 15.05], [-7.22, 1.93, 16.1], [-9.03, 1.93, 17.14], [-10.83, 0.0, 18.18], [-10.83, 1.93, 18.18], [-9.03, 1.93, 19.22], [-10.83, 1.93, 20.27], [-9.03, 0.0, 21.31], [-9.03, 1.93, 21.31], [-7.22, 1.93, 22.35], [-9.03, 1.93, 23.39], [-10.83, 0.0, 24.44], [-10.83, 1.93, 24.44], [-9.03, 1.93, 25.48], [-10.83, 1.93, 26.52], [-9.01, 0.03, 27.55], [-9.01, 1.96, 27.51], [-7.2, 2.05, 28.62], [-9.03, 1.86, 29.61], [-0.02, 0.04, 30.56], [-0.04, 1.97, 30.48], [-9.3, 2.22, 31.68], [-10.09, 3.42, 52.69], [-3.48, 1.49, 51.63], [-0.6, 3.42, 51.39], [-0.89, 1.49, 51.54], [-2.1, 3.42, 50.14], [-10.22, 3.42, 49.92], [-0.68, 1.49, 48.57], [-3.36, 3.42, 48.6], [-3.36, 1.49, 48.59], [-10.13, 3.42, 47.16], [-2.0, 3.42, 47.16], [-3.36, 1.49, 45.74], [-0.65, 3.42, 45.74], [-0.65, 1.49, 45.74], [-2.0, 3.42, 44.31], [-10.13, 3.42, 44.31], [-0.65, 1.49, 42.89], [-3.36, 3.42, 42.89], [-3.36, 1.49, 42.89], [-10.13, 3.42, 41.46], [-2.0, 3.42, 41.46], [-3.36, 1.49, 40.03], [-0.65, 3.42, 40.03], [-0.65, 1.49, 40.03], [-1.98, 3.42, 38.51], [-10.13, 3.41, 38.59], [-0.67, 1.49, 37.24], [-3.33, 3.42, 37.11], [-3.32, 1.49, 37.03], [-10.23, 3.41, 35.78], [-2.06, 3.41, 35.48], [-3.5, 1.51, 34.16], [-0.54, 3.41, 34.23], [-0.91, 1.48, 33.83], [-9.8, 3.37, 33.12], [-4.67, 3.42, 52.69], [-8.89, 1.49, 51.63], [-6.01, 3.42, 51.39], [-6.31, 1.49, 51.54], [-7.52, 3.42, 50.14], [-4.8, 3.42, 49.92], [-6.09, 1.49, 48.57], [-8.78, 3.42, 48.6], [-8.77, 1.49, 48.59], [-4.71, 3.42, 47.16], [-7.42, 3.42, 47.16], [-8.77, 1.49, 45.74], [-6.07, 3.42, 45.74], [-6.07, 1.49, 45.74], [-7.42, 3.42, 44.31], [-4.71, 3.42, 44.31], [-6.07, 1.49, 42.89], [-8.77, 3.42, 42.89], [-8.77, 1.49, 42.89], [-4.71, 3.42, 41.46], [-7.42, 3.42, 41.46], [-8.77, 1.49, 40.03], [-6.07, 3.42, 40.03], [-6.07, 1.49, 40.03], [-7.4, 3.42, 38.56], [-4.69, 3.41, 38.55], [-6.05, 1.49, 37.25], [-8.8, 3.41, 37.2], [-8.8, 1.49, 37.12], [-4.75, 3.42, 35.75], [-7.51, 3.42, 35.68], [-8.8, 1.45, 34.43], [-6.08, 3.45, 34.4], [-6.25, 1.52, 34.26], [-4.95, 3.46, 32.9]], "relaxed_positions_A": [[-7.22, 1.92, 7.79], [-5.41, 3.85, 8.79], [-5.42, 1.92, 8.84], [-3.61, 1.92, 9.88], [-5.42, 1.93, 10.9], [-7.22, 0.0, 11.94], [-7.22, 1.93, 11.94], [-5.42, 1.93, 12.97], [-7.22, 1.93, 14.01], [-5.42, 0.0, 15.05], [-5.42, 1.93, 15.05], [-3.61, 1.93, 16.1], [-5.42, 1.93, 17.14], [-7.22, 0.0, 18.18], [-7.22, 1.93, 18.18], [-5.42, 1.93, 19.22], [-7.22, 1.93, 20.27], [-5.42, 0.0, 21.31], [-5.42, 1.93, 21.31], [-3.61, 1.93, 22.35], [-5.42, 1.93, 23.39], [-7.22, 0.0, 24.44], [-7.22, 1.93, 24.44], [-5.42, 1.93, 25.48], [-7.22, 1.93, 26.52], [-5.42, 0.03, 27.57], [-5.43, 1.96, 27.58], [-3.65, 2.0, 28.6], [-5.44, 1.83, 29.69], [-7.26, 0.12, 30.87], [-7.26, 2.05, 30.75], [-5.38, 2.11, 31.78], [-3.61, 1.92, 7.79], [-1.8, 3.85, 8.79], [-1.81, 1.92, 8.84], [-0.0, 1.92, 9.88], [-1.81, 1.93, 10.9], [-3.61, 0.0, 11.94], [-3.61, 1.93, 11.94], [-1.81, 1.93, 12.97], [-3.61, 1.93, 14.01], [-1.81, 0.0, 15.05], [-1.81, 1.93, 15.05], [0.0, 1.93, 16.1], [-1.81, 1.93, 17.14], [-3.61, 0.0, 18.18], [-3.61, 1.93, 18.18], [-1.81, 1.93, 19.22], [-3.61, 1.93, 20.27], [-1.81, 0.0, 21.31], [-1.81, 1.93, 21.31], [0.0, 1.93, 22.35], [-1.81, 1.93, 23.39], [-3.61, 0.0, 24.44], [-3.61, 1.93, 24.44], [-1.81, 1.93, 25.48], [-3.61, 1.93, 26.52], [-1.82, 0.03, 27.52], [-1.82, 1.96, 27.51], [0.02, 2.07, 28.57], [-1.82, 1.88, 29.5], [-3.63, 3.81, 30.83], [-3.57, 1.88, 30.66], [-1.76, 1.92, 31.51], [-10.83, 1.92, 7.79], [-9.02, 3.85, 8.79], [-9.03, 1.92, 8.84], [-7.22, 1.92, 9.88], [-9.03, 1.93, 10.9], [-10.83, 0.0, 11.94], [-0.0, 1.93, 11.94], [-9.03, 1.93, 12.97], [-10.83, 1.93, 14.01], [-9.03, 0.0, 15.05], [-9.03, 1.93, 15.05], [-7.22, 1.93, 16.1], [-9.03, 1.93, 17.14], [-10.83, 0.0, 18.18], [-10.83, 1.93, 18.18], [-9.03, 1.93, 19.22], [-10.83, 1.93, 20.27], [-9.03, 0.0, 21.31], [-9.03, 1.93, 21.31], [-7.22, 1.93, 22.35], [-9.03, 1.93, 23.39], [-10.83, 0.0, 24.44], [-10.83, 1.93, 24.44], [-9.03, 1.93, 25.48], [-10.83, 1.93, 26.52], [-9.02, 0.05, 27.56], [-9.02, 1.97, 27.56], [-7.23, 2.12, 28.62], [-9.02, 1.85, 29.66], [-0.06, 0.08, 30.65], [-0.05, 2.0, 30.56], [-9.26, 2.3, 31.73], [-10.06, 3.35, 52.79], [-3.45, 1.42, 51.73], [-0.57, 3.35, 51.5], [-0.87, 1.42, 51.65], [-2.07, 3.35, 50.24], [-10.19, 3.35, 50.02], [-0.65, 1.42, 48.67], [-3.33, 3.35, 48.71], [-3.33, 1.42, 48.7], [-10.1, 3.35, 47.26], [-1.98, 3.35, 47.26], [-3.33, 1.42, 45.84], [-0.62, 3.35, 45.84], [-0.62, 1.42, 45.84], [-1.98, 3.35, 44.41], [-10.1, 3.35, 44.41], [-0.62, 1.42, 42.99], [-3.33, 3.35, 42.99], [-3.33, 1.42, 42.99], [-10.1, 3.35, 41.56], [-1.98, 3.35, 41.56], [-3.33, 1.42, 40.14], [-0.62, 3.35, 40.14], [-0.62, 1.42, 40.14], [-1.95, 3.35, 38.66], [-10.09, 3.35, 38.74], [-0.66, 1.42, 37.27], [-3.31, 3.35, 37.23], [-3.31, 1.42, 37.25], [-10.19, 3.34, 35.96], [-2.04, 3.34, 35.66], [-3.45, 1.41, 34.19], [-0.49, 3.33, 34.38], [-0.76, 1.4, 34.27], [-9.76, 3.3, 33.29], [-4.64, 3.35, 52.79], [-8.86, 1.42, 51.73], [-5.98, 3.35, 51.5], [-6.28, 1.42, 51.65], [-7.49, 3.35, 50.24], [-4.77, 3.35, 50.02], [-6.07, 1.42, 48.67], [-8.75, 3.35, 48.71], [-8.74, 1.42, 48.7], [-4.68, 3.35, 47.26], [-7.39, 3.35, 47.26], [-8.75, 1.42, 45.84], [-6.04, 3.35, 45.84], [-6.04, 1.42, 45.84], [-7.39, 3.35, 44.41], [-4.68, 3.35, 44.41], [-6.04, 1.42, 42.99], [-8.75, 3.35, 42.99], [-8.75, 1.42, 42.99], [-4.68, 3.35, 41.56], [-7.39, 3.35, 41.56], [-8.75, 1.42, 40.14], [-6.04, 3.35, 40.14], [-6.04, 1.42, 40.14], [-7.38, 3.35, 38.7], [-4.66, 3.35, 38.71], [-6.03, 1.42, 37.32], [-8.77, 3.34, 37.32], [-8.76, 1.42, 37.31], [-4.74, 3.35, 35.92], [-7.48, 3.34, 35.84], [-8.77, 1.38, 34.51], [-6.05, 3.35, 34.52], [-6.2, 1.42, 34.5], [-4.85, 3.35, 33.11]], "largest_force_eV_per_A": 0.039}, "notes_on_the_results": {"warnings": ["KMgF₃'s bare levels, and so the dipole, are those of its partly filled plane, and may be far from a real surface's. So may the line-up, where the crystals hardly bond."]}, "run_times": ["structure search with the learned potential PET-MAD and D3 (166 atoms): 273 s on 16 vCPUs (AMD EPYC).", "r²SCAN+rVV10 potentials and edges of a bulk crystal in our DFT code, 2 runs (4 to 5 atoms): 4 s each on 16 vCPUs (AMD EPYC).", "HSE06 band edges of a bulk crystal in our DFT code, 2 runs (4 to 5 atoms): 6 to 8 s each on 16 vCPUs (AMD EPYC, Intel Xeon).", "r²SCAN+rVV10 relaxation of a slab in our DFT code, 3 runs (70 to 166 atoms): 44 to 1,137 s each on 16 vCPUs (Intel Xeon).", "r²SCAN+rVV10 single point of a slab in our DFT code, 3 runs (70 to 166 atoms): 44 to 197 s each on 16 vCPUs (Intel Xeon)."]}